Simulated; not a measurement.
{"reaction": "WCp2 + HI → WHCp2I", "what": "Oxidative addition in the gas: the metal inserts into the I–H bond of HI.", "abbreviations": {"Cp": "cyclopentadienyl, C5H5"}, "about": "One reaction of two uncharged molecules in the gas. The first is a precursor for atomic layer or chemical vapour deposition, a fragment of one or the product of its earlier exchanges, and the other a co-reactant, etchant, by-product or radical that it may meet. Such reactions run where doses overlap, and are only analogues of those on a surface. The reaction was listed by rule, so the same pair may react faster in another way, and its molecules may never have been made. Each is taken as a monomer, though some, such as BH3 and many of Al's, dimerise. Formulas show which atoms are joined, and no multiple bonds.", "method": {"program": "PySCF 2.15.1, in Gaussian basis sets with density fitting. Elements beyond Kr have scalar-relativistic core potentials, and lighter ones no relativity.", "search": "The learned potential OrbMol-v2 searched each molecule's shapes, conformers and spins. It sought the path from random guesses with the bonds half made, and by drawing the free molecules together, and followed each saddle down on both sides. Isomers of one complex are taken to interconvert freely.", "structures": "The lowest few forms of each molecule and the lowest path's saddles were relaxed in ωB97X-D3(BJ), in def2-TZVP with def2-SVP on C and H. So were that path's intermediates, and the reactants' complex and the deepest one where the potential binds them by over 34 kJ/mol, in one whole spin. That functional also gave the harmonic vibrations (by finite differences), the dipoles, the Mayer bond orders and the Hirshfeld charges, whose free atoms are spherical, spin-restricted Hartree–Fock ones.", "energies": "Single points on those structures in def2-TZVPD, with no counterpoise correction. ωB97M-V is the main method, and each molecule has the spin that is lowest in it. Open shells are unrestricted, and so is a singlet saddle, pair's complex or molecule with a partly filled d shell, where ωB97X-D3(BJ) finds that lower. Those states were tested for stability only in that functional, from which the others start. The d⁰ molecules of Cr, Ru and Os were tested too, unless a doubt says otherwise, but are taken as open shells only where all four functionals prefer that by 8 kJ/mol or more, since exact exchange favours it. Other singlet molecules are restricted and untested. r²SCAN has no exact exchange, and usually puts barriers too low. Spin–orbit coupling is left out, but for the levels of free O, OH and halogen atoms, which are from separate first-order PBE0 runs in our DFT code.", "thermal_terms": "Ideal gases at 1 bar, of rigid rotors with unscaled harmonic vibrations, each in one conformer. The entropy of modes under about 100 cm⁻¹ is damped by Grimme's formula. All the methods share these terms."}, "known_errors": ["Against measurements on small molecules, ωB97M-V missed three of our five marks. Its reaction enthalpies are off by 7 kJ/mol on average (8%) in 27 cases with no transition metal, which passed, and by 20 (24%) in 14 with one, which missed. Its 16 rates of abstraction are off threefold on average, which passed. Its 12 other rates are off twentyfold, and their changes between like cases by 106%, which missed. The worst are its only two of transition metals: Ti(NMe2)4 with NH3 is ten million times too slow, for no known reason, and Fe(CO)4 with H2, which changes spin, 20,000 times too fast. Its 20 activation energies are off by 7 kJ/mol (42%), which missed. In that order CCSD(T), which lacks that Ti case, is off by 6%, 16%, elevenfold, eightfold and 21%. Four more cases have no calculated rate. Nearly all the rates are of silanes and germanes, and none is of Mo, W, Ru, Rh or Ir, nor of an exchange between centres, a silylation, an addition to an oxo or a transfer of O.", "In 47 random cases with a rate, most of them small, a separate search from other random starts gave one over ten times higher in 1 (2%), by 300,000 times, and over ten times lower in 2.", "DFT refines only the potential's lowest saddle for a stage, unless that fails. "], "molecules": {"WCp2": {"spin": "triplet", "other_spins_over_it_kJ_mol": {"singlet, as one determinant that mixes spins (⟨S²⟩ is 0.99 in ωB97M-V), so the pure spin's gap can be twice this": {"ωB97M-V": 17.7, "PW6B95-D3(BJ)": 16.2, "PBE0-D3(BJ)": 18.0, "r²SCAN-D4": 18.8}}, "charges_e": ["W +0.20"], "dipole_D": 0.37, "symmetry_number": 10}, "HI": {"spin": "singlet", "reacting_bonds": ["I–H 1.61 Å, order 0.99"], "charges_e": ["I -0.06"], "dipole_D": 0.51, "symmetry_number": 1}, "WHCp2I": {"spin": "singlet", "reacting_bonds": ["W–I 2.77 Å, order 0.82", "W–H 1.69 Å, order 0.88"], "charges_e": ["W +0.23"], "dipole_D": 5.59, "symmetry_number": 1}}, "the_parted_bond_in_the_product": "I–H 2.97 Å, order 0.00", "reaction_enthalpy_at_298_K_kJ_mol": {"ωB97M-V": -237.3, "PW6B95-D3(BJ)": -251.6, "PBE0-D3(BJ)": -244.3, "r²SCAN-D4": -237.4, "range": "14.3 kJ/mol, 6% of their mean size", "signs": "agree"}, "of_which_zero_point_kJ_mol": 20.7, "reaction_entropy_at_298_K_J_mol_K": -164.0, "ωB97M-V_reaction_free_energy_at_1_bar_kJ_mol": {"100 °C": -176.2, "200 °C": -159.7, "300 °C": -143.3, "400 °C": -127.0}, "paths": [{"whole_spin": "singlet", "tries": 88, "path": "The lowest found, which DFT didn't confirm whole, so it has no rate. A lower one may exist.", "stages": [{"no_saddle_in_DFT": "On the potential the free reactants can fall together into the product with no barrier. ωB97X-D3(BJ) single points at 23 places on that approach, from +29 to -290 kJ/mol over those molecules in their lowest spins, rise by 21 kJ/mol, so there may be a barrier of up to about that, but a search from their top found no saddle of this reaction."}]}, {"whole_spin": "triplet", "tries": 276, "path": "None was found, which doesn't show that the reaction is slow."}], "doubts": ["An open 5d shell has strong spin–orbit coupling, which is left out, and can move these energies by tens of kJ/mol."], "run_times": ["search over shapes, conformers and spins, with the learned potential OrbMol-v2, 3 runs (2 to 23 atoms): 7 to 312 s each on 4 vCPUs (AMD EPYC, Intel Xeon).", "ωB97X-D3(BJ) relaxations and vibrations, and single points in four functionals, in PySCF, 2 runs (21 to 23 atoms): 5,001 to 6,625 s each on 8 vCPUs (AMD EPYC).", "ωB97X-D3(BJ) relaxations and vibrations, and single points in four functionals, in PySCF (2 atoms): 11 s on 4 vCPUs (AMD EPYC).", "search for a reaction's path, with the learned potential OrbMol-v2, 3 runs (23 atoms): 381 to 1,410 s each on 16 vCPUs (AMD EPYC, Intel Xeon).", "ωB97X-D3(BJ) single points along a path, and a saddle search from its top, in PySCF (23 atoms): 23,321 s on 8 vCPUs (AMD EPYC)."]}